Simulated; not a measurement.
{"series": "Adsorption of the hydrogen halides on chlorinated rutile TiO₂(110), with 2.6 terminal Cl and 2.6 bridging Cl per nm², beyond DFT", "what_changes": "the halogen", "about": "These values are gathered from the members' own records, and the series may have further members that aren't given here. A pair of members is compared in the methods that have both. The methods disagree on it if two put it in opposite orders, each by more than any stated margin, and it's otherwise too close to tell if one is within that margin. Signs are counted likewise. A percentage is null where the mean size is within the margin. Agreement between methods doesn't show that they're right.", "quantities": [{"quantity": "adsorption energy, in eV", "methods_and_checks": ["Plane-wave PAW DFT, with one adsorbate in a periodic slab's cell. A learned potential proposed the poses, r²SCAN+rVV10 relaxed the best, and the other functionals took its lowest structure, which they relaxed again on metals and left as it was elsewhere, so another form may be lower in them. Each value is for the lowest structure found in which the adsorbate stays whole, counted from the clean slab and the free adsorbate, and is negative for binding. A member that reacted in every start, or in effect in its lowest structure, is missing. Reactions weren't searched for and no barrier was calculated, so a member with no remark on a lower product may be only metastable too. Members can also differ in their cell, as each one's coverage shows, and unlike surfaces in their slab's thickness and in how fully they're ended. The methods beyond DFT are single points on r²SCAN+rVV10's structures. The RPA takes the whole slab and PBEsol's orbitals, and rSE adds renormalised single excitations. A CCSD(T)-corrected value is RPA+rSE's on the slab, or failing that r²SCAN+rVV10's, plus CCSD(T)'s difference from it on a capped cluster."], "members": [{"member": "HF", "note": "0.9 per nm²; F bonded to the surface's Ti at 2.09 Å, hydrogen-bonded; in r²SCAN+rVV10 its class is unchecked against measurements; in RPA+rSE its class is unchecked against measurements", "RPA+rSE": -0.99, "RPA": -0.65, "r²SCAN+rVV10": -1.0, "rev-vdW-DF2": -0.79, "RPBE-D3": -0.57, "HSE06-D3": -0.84, "ωB97M-V": -0.88}, {"member": "HCl", "note": "0.9 per nm²; Cl bonded to the surface's Ti at 2.61 Å, hydrogen-bonded; in r²SCAN+rVV10 its class is unchecked against measurements; in RPA+rSE its class is unchecked against measurements", "RPA+rSE": -0.69, "RPA": -0.39, "r²SCAN+rVV10": -0.68, "rev-vdW-DF2": -0.56, "RPBE-D3": -0.42, "HSE06-D3": -0.69, "ωB97M-V": -0.56}], "agreement": {"margin": 0.05, "all methods": {"on_each_member's_sign": {"agree": 2, "disagree": 0}, "on_each_pair's_order": {"agree": 1, "disagree": 0}}, "RPA against RPA+rSE": {"on_each_member's_sign": {"agree": 2, "disagree": 0}, "on_each_pair's_order": {"agree": 1, "disagree": 0}, "mean_difference": 0.32, "mean_absolute_difference_as_percent_of_the_mean_size": 38.1, "mean_absolute_difference_in_changes_between_members_as_percent_of_their_mean_size": 13.3}, "r²SCAN+rVV10 against RPA+rSE": {"on_each_member's_sign": {"agree": 2, "disagree": 0}, "on_each_pair's_order": {"agree": 1, "disagree": 0}, "mean_difference": 0.0, "mean_absolute_difference_as_percent_of_the_mean_size": 1.2, "mean_absolute_difference_in_changes_between_members_as_percent_of_their_mean_size": 6.7}, "rev-vdW-DF2 against RPA+rSE": {"on_each_member's_sign": {"agree": 2, "disagree": 0}, "on_each_pair's_order": {"agree": 1, "disagree": 0}, "mean_difference": 0.165, "mean_absolute_difference_as_percent_of_the_mean_size": 19.6, "mean_absolute_difference_in_changes_between_members_as_percent_of_their_mean_size": 23.3}, "RPBE-D3 against RPA+rSE": {"on_each_member's_sign": {"agree": 2, "disagree": 0}, "on_each_pair's_order": {"agree": 1, "disagree": 0}, "mean_difference": 0.345, "mean_absolute_difference_as_percent_of_the_mean_size": 41.1, "mean_absolute_difference_in_changes_between_members_as_percent_of_their_mean_size": 50.0}, "HSE06-D3 against RPA+rSE": {"on_each_member's_sign": {"agree": 2, "disagree": 0}, "on_each_pair's_order": {"agree": 1, "disagree": 0}, "mean_difference": 0.075, "mean_absolute_difference_as_percent_of_the_mean_size": 8.9, "mean_absolute_difference_in_changes_between_members_as_percent_of_their_mean_size": 50.0}, "ωB97M-V against RPA+rSE": {"on_each_member's_sign": {"agree": 2, "disagree": 0}, "on_each_pair's_order": {"agree": 1, "disagree": 0}, "mean_difference": 0.12, "mean_absolute_difference_as_percent_of_the_mean_size": 14.3, "mean_absolute_difference_in_changes_between_members_as_percent_of_their_mean_size": 6.7}}}]}